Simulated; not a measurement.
{"formula": "Fr3NaBr4", "space_group": "Cmmm", "property": "effective masses", "method": {"name": "r²SCAN+rVV10 without spin–orbit coupling or phonons, as the bare bands' conductivity masses, averaged over each edge's carriers at 300 K", "program": "The DFT code and BoltzTraP2 26.3.1", "known_error": "In our tests against HSE06 with spin–orbit coupling, r²SCAN's mean masses were 8% off for the electrons of 12 semiconductors and 13% off for the holes of nine, which were mostly too light."}, "notes": ["A carrier's mass is the harmonic mean over directions.", "The distance to the next band is the least at one k-point, among the states within 0.1 eV of the edge.", "Spin–orbit coupling on its heavy atoms can change the masses markedly.", "Coordinates of k are in the reciprocal axes of the conventional cell.", "The remaining notes are on the crystal's structure and ground state.", "Nearly all the compounds of Fr from which the hull is built are copies of like elements' compounds, so a missing competing phase is likelier than usual.", "The gap of a halide in r²SCAN+rVV10 is typically 25 to 35% too narrow, by our tests.", "With spin–orbit coupling a gap in r²SCAN+rVV10 is usually too narrow, so it needn't be nearer the real one than the gap without."], "values": {"electron_mass_mₑ": 0.36, "electron_masses_by_direction_mₑ": {"along b": 0.35, "along a": 0.36, "along c": 0.36}, "electron_density_of_states_mass_mₑ": 0.35, "effective_density_of_conduction_states_at_300_K_per_cm3": 5.3e+18, "conduction_bottom_at": "Γ", "distance_to_the_next_conduction_band_eV": 1.1, "hole_mass_mₑ": 1.8, "hole_masses_by_direction_mₑ": {"along b": 0.79, "along c": 4.8, "along a": 5.1}, "hole_density_of_states_mass_mₑ": 7.5, "effective_density_of_valence_states_at_300_K_per_cm3": 5.2e+20, "valence_top_at": "zone-boundary point k = (0, 1, 0.5)", "distance_to_the_next_valence_band_eV": 0.0}, "structure": {"cell": {"a": 9.98, "b": 14.106, "c": 5.001}, "sites": [["Fr", "2a", 0, 0, 0], ["Fr", "4f", 0.25, 0.25, 0.5], ["Na", "2b", 0.5, 0, 0], ["Br", "4h", 0.2805, 0, 0.5], ["Br", "4i", 0, 0.2822, 0]], "relaxed_in": "r²SCAN+rVV10", "starting_structure": "a guess, made by putting other elements into another crystal's structure, with its cell estimated from like compounds, by learned potentials and a fit to DFT's volumes"}, "ground_state": {"method": "r²SCAN+rVV10", "program": "dft", "energy_above_hull_meV_per_atom": 109, "magnetic_order": "none"}, "run_times": {"this_property": ["r²SCAN+rVV10 single point with band energies (8 atoms, 32 k-points, bands at 33 k-points): 37 s on 4 vCPUs (Intel Xeon).", "r²SCAN+rVV10 single point with band energies, 5 runs (8 atoms, 32 k-points): from 22 s (bands at 205 k-points) to 56 s (bands at 320 k-points) on 16 vCPUs (Intel Xeon), summing to 2.8 min.", "BoltzTraP2, band interpolation and Boltzmann transport (8 atoms, 8 bands, 625 irreducible k-points): 13 s on 4 vCPUs (AMD EPYC).", "Together these used 48 vCPU-minutes."]}}